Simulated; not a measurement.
{"formula": "GeIrS", "space_group": "P2_1/c", "property": "elastic stiffness", "method": {"name": "r²SCAN, from the stresses under strains of about 1% with the atoms relaxed, at 0 K", "program": "dft", "known_error": "In our tests of r²SCAN on semiconductors and insulators without moments, the bulk modulus was typically 6% from the measured one (167 crystals), and the shear modulus 4%, mostly too high (57)."}, "notes": ["The constants are the independent ones, in Voigt's notation, with x along a and y in the plane of a and b.", "The first three moduli are a polycrystal's, as Hill's means of Reuss's and Voigt's bounds, and they give the sound speeds and the Debye temperature. The hydrostatic bulk modulus is a single crystal's, in the limit of zero pressure. The minimum conductivity is Cahill's estimate of what vibrations alone would carry in the same solid fully disordered, at high temperature, and isn't the crystal's.", "An elastically stable crystal can still have unstable vibrations.", "The values leave out spin–orbit coupling."], "values": {"bulk_modulus_GPa": 157, "shear_modulus_GPa": 98.0, "young_modulus_GPa": 243, "poisson_ratio": 0.24, "elastically_stable": true, "elastic_constants_GPa": {"C11": 276, "C12": 79.2, "C13": 87.6, "C22": 352, "C23": 84.7, "C33": 296, "C44": 90.5, "C55": 85.2, "C66": 106, "C15": 5.6, "C25": -19.6, "C35": -26.6, "C46": -25.4}, "density_g_per_cm3": 9.85, "hydrostatic_bulk_modulus_GPa": 155, "bulk_modulus_bounds_GPa": [155, 158], "shear_modulus_bounds_GPa": [94.8, 101], "universal_anisotropy_index": 0.36, "bulk_over_shear_modulus": 1.6, "young_moduli_along_x_y_z_GPa": [238, 313, 250], "linear_compressibilities_along_x_y_z_per_TPa": [2.37, 1.82, 2.25], "longitudinal_sound_speed_km_per_s": 5.4, "transverse_sound_speed_km_per_s": 3.15, "mean_sound_speed_km_per_s": 3.5, "debye_temperature_K": 408, "minimum_lattice_thermal_conductivity_W_per_m_K": 1.0}, "structure": {"cell": {"a": 5.955, "b": 5.985, "c": 6.099, "beta": 112.92}, "sites": [["Ge", "4e", 0.1631, 0.1347, 0.3194], ["Ir", "4e", 0.2376, 0.5028, 0.2111], ["S", "4e", 0.3406, 0.6169, 0.6289]], "relaxed_in": "r²SCAN", "starting_structure": "a guess, made by putting other elements into a known structure and scaling its cell"}, "ground_state": {"method": "r²SCAN", "program": "dft", "energy_above_hull_meV_per_atom": 0, "magnetic_order": "none"}, "notes_on_the_results": {"notes": ["The remaining notes are on the crystal's structure and ground state.", "At its size, the gap in r²SCAN is typically 20 to 40% too narrow, by our tests, and can be under half the real one."]}, "run_times": {"this_property": ["r²SCAN relaxation in a fixed cell for the elastic constants, 8 runs (12 atoms, 96 k-points): from 12 s to 20 s (both of those: 5 steps) on 16 vCPUs (AMD EPYC), summing to 2.0 min."]}}